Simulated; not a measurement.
{"series": "The size of Nb on a site of Ga in crystals with a gap, at the charge +1", "what_changes": "the host", "about": "These values are gathered from the members' own records, and the series may have further members that aren't given here. A pair of members is compared in the methods that have both. The methods disagree on it if two put it in opposite orders, each by more than any stated margin, and it's otherwise too close to tell if one is within that margin. Signs are counted likewise. A percentage is null where the mean size is within the margin. Agreement between methods doesn't show that they're right.", "quantities": [{"quantity": "the relaxation volume with the Fermi level tied to the conduction band's edge, in Å³", "methods_and_checks": ["Plane-wave PAW DFT, from supercells' stresses, with each method on its own lattice. Against measurements, and as a share of their mean size, HSE06 missed the volumes of 12 dopants in Si, Ge, GaAs and diamond by 20% on average, the pressure shifts of 16 levels in Si, Ge, GaAs and InP by 19%, and the traceless dipoles of 6 defects in Si and diamond by 26%, with every clear sign right. Most of those levels' shifts are largely the band's own. No other host was checked, and so no oxide or nitride."], "members": [{"member": "In0.5Ga0.5As ordered in (001) planes", "HSE06": 24.6, "DD-r²SCAN": 24.6, "r²SCAN": 24.2}, {"member": "wurtzite GaN", "HSE06": 12.0, "DD-r²SCAN": 12.1, "r²SCAN": 12.1, "HSEsol": 11.6}, {"member": "zinc-blende GaAs", "HSE06": 27.7, "DD-r²SCAN": 27.8, "r²SCAN": 27.4}, {"member": "zinc-blende GaP", "HSE06": 5.2, "DD-r²SCAN": 6.0, "r²SCAN": 5.9}, {"member": "β-Ga2O3", "HSE06": 13.5, "DD-r²SCAN": 13.6, "r²SCAN": 13.5}], "agreement": {"margin": 0.7, "all methods": {"on_each_member's_sign": {"agree": 5, "disagree": 0}, "on_each_pair's_order": {"agree": 10, "disagree": 0}}, "DD-r²SCAN against HSE06": {"on_each_member's_sign": {"agree": 5, "disagree": 0}, "on_each_pair's_order": {"agree": 10, "disagree": 0}, "mean_difference": 0.22, "mean_absolute_difference_as_percent_of_the_mean_size": 1.3, "mean_absolute_difference_in_changes_between_members_as_percent_of_their_mean_size": 2.8}, "r²SCAN against HSE06": {"on_each_member's_sign": {"agree": 5, "disagree": 0}, "on_each_pair's_order": {"agree": 10, "disagree": 0}, "mean_difference": 0.02, "mean_absolute_difference_as_percent_of_the_mean_size": 1.8, "mean_absolute_difference_in_changes_between_members_as_percent_of_their_mean_size": 4.5}}}]}